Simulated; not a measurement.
{"series": "Adsorption of SiHx on hydroxylated α-Al₂O₃(0001), with 15.3 bridging OH per nm²", "what_changes": "the number of H", "about": "These values are gathered from the members' own records, and the series may have further members that aren't given here. A pair of members is compared in the methods that have both. The methods disagree on it if two put it in opposite orders, each by more than any stated margin, and it's otherwise too close to tell if one is within that margin. Signs are counted likewise. A percentage is null where the mean size is within the margin. Agreement between methods doesn't show that they're right.", "quantities": [{"quantity": "adsorption energy, in eV", "methods_and_checks": ["Plane-wave PAW DFT, with one adsorbate in a periodic slab's cell. A learned potential proposed the poses, r²SCAN+rVV10 relaxed the best, and the other functionals took its lowest structure, which they relaxed again on metals and left as it was elsewhere, so another form may be lower in them. Each value is for the lowest structure found in which the adsorbate stays whole, counted from the clean slab and the free adsorbate, and is negative for binding. A member that reacted in every start, or in effect in its lowest structure, is missing. Reactions weren't searched for and no barrier was calculated, so a member with no remark on a lower product may be only metastable too. Members can also differ in their cell, as each one's coverage shows, and unlike surfaces in their slab's thickness and in how fully they're ended."], "members": [{"member": "SiH2", "note": "0.7 per nm²; Si bonded to the surface's O at 1.87 Å; its class is unchecked against measurements", "r²SCAN+rVV10": -1.99, "rev-vdW-DF2": -1.83, "RPBE-D3": -1.79, "HSE06-D3": -2.06, "ωB97M-V": -1.81}, {"member": "SiH3", "note": "0.7 per nm²; no bond to the surface; its class is unchecked against measurements", "r²SCAN+rVV10": -0.3, "rev-vdW-DF2": -0.28, "RPBE-D3": -0.37, "HSE06-D3": -0.39, "ωB97M-V": -0.32}, {"member": "SiH4", "note": "0.7 per nm²; no bond to the surface; its class is unchecked against measurements", "r²SCAN+rVV10": -0.3, "rev-vdW-DF2": -0.28, "RPBE-D3": -0.33, "HSE06-D3": -0.37, "ωB97M-V": -0.34}], "agreement": {"margin": 0.05, "all methods": {"on_each_member's_sign": {"agree": 3, "disagree": 0}, "on_each_pair's_order": {"agree": 2, "disagree": 0, "too_close_to_tell": 1}}, "rev-vdW-DF2 against r²SCAN+rVV10": {"on_each_member's_sign": {"agree": 3, "disagree": 0}, "on_each_pair's_order": {"agree": 2, "disagree": 0, "too_close_to_tell": 1}, "mean_difference": 0.0667, "mean_absolute_difference_as_percent_of_the_mean_size": 7.7, "mean_absolute_difference_in_changes_between_members_as_percent_of_their_mean_size": 8.3}, "RPBE-D3 against r²SCAN+rVV10": {"on_each_member's_sign": {"agree": 3, "disagree": 0}, "on_each_pair's_order": {"agree": 2, "disagree": 0, "too_close_to_tell": 1}, "mean_difference": 0.0333, "mean_absolute_difference_as_percent_of_the_mean_size": 11.6, "mean_absolute_difference_in_changes_between_members_as_percent_of_their_mean_size": 16.0}, "HSE06-D3 against r²SCAN+rVV10": {"on_each_member's_sign": {"agree": 3, "disagree": 0}, "on_each_pair's_order": {"agree": 2, "disagree": 0, "too_close_to_tell": 1}, "mean_difference": -0.0767, "mean_absolute_difference_as_percent_of_the_mean_size": 8.9, "mean_absolute_difference_in_changes_between_members_as_percent_of_their_mean_size": 1.2}, "ωB97M-V against r²SCAN+rVV10": {"on_each_member's_sign": {"agree": 3, "disagree": 0}, "on_each_pair's_order": {"agree": 2, "disagree": 0, "too_close_to_tell": 1}, "mean_difference": 0.04, "mean_absolute_difference_as_percent_of_the_mean_size": 9.3, "mean_absolute_difference_in_changes_between_members_as_percent_of_their_mean_size": 13.0}}}]}